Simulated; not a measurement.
{"formula": "FrNaHgSe2", "space_group": "Cmme", "property": "orbital make-up of the electronic states", "method": {"name": "r²SCAN+rVV10, with Löwdin's projections of the states", "program": "our DFT code", "known_error": "In our tests on 61 crystals, our DFT code and VASP agreed within 0.05 eV on a centre and 1 point on a share nine times in ten, but another choice of orbitals often changes a share by 10 to 60% of itself, and typically moves a centre by 0.1 eV, or by 0.3 for an early metal's d and 0.7 for a metal's p."}, "notes": ["Our DFT code projects the states on free atoms' orbitals, made orthogonal by Löwdin's method, and our own script averages over energy, so counts and shares are approximate.", "A shell's centre is the mean energy of the middle 80% of its filled states, over all its element's atoms, and its marks are the means around their 10% and 90% points. Its count includes its share of the bonds, so a formally empty shell has one too.", "Energies are from the valence-band top, and states are counted down to −17 eV. A shell may have gaps between its marks, so its centre is a mean and needn't be a level. Weight in a distant band can pull a mark far out, and the centre too.", "The shares of the highest filled and the lowest empty state are means over any states that are degenerate with them. Those within 0.3 eV can differ, since a flatter band nearby can outweigh that state.", "These states are calculated without spin–orbit coupling, which would split Hg 5d and Se 4p.", "The remaining notes are on the crystal's structure and ground state.", "Nearly all the compounds of Fr from which the hull is built are copies of like elements' compounds, so a missing competing phase is likelier than usual.", "The gap in r²SCAN+rVV10 is typically 20 to 30% too narrow, by our tests."], "caution": "Some of these results are doubtful; see the notes after them.", "structure": {"cell": {"a": 6.697, "b": 15.258, "c": 6.506}, "sites": [["Fr", "4g", 0, 0.25, 0.2624], ["Na", "4a", 0.25, 0, 0], ["Hg", "4d", 0, 0, 0.5], ["Se", "8m", 0, 0.116, 0.7601]], "relaxed_in": "r²SCAN+rVV10", "starting_structure": "a guess, made by putting other elements into another crystal's structure, with its cell estimated from like compounds, by learned potentials and a fit to DFT's volumes"}, "values": {"filled_shells": {"Hg 5d": {"electrons_per_atom": 9.9, "centre_eV": -6.5, "lower_mark_eV": -6.9, "upper_mark_eV": -6.1}, "Se 4p": {"electrons_per_atom": 5.1, "centre_eV": -1.0, "lower_mark_eV": -3.4, "upper_mark_eV": -0.2}}, "shares_within_0.3_eV_of_the_valence_band_top_percent": {"Se 4p": 95, "Hg 5d": 2, "the rest": 3}, "shares_within_0.3_eV_of_the_conduction_band_bottom_percent": {"Se 4p": 34, "Hg 5d": 5, "the rest": 61}, "shares_of_the_highest_filled_state_percent": {"Se 4p": 95, "Hg 5d": 3, "the rest": 2}, "shares_of_the_lowest_empty_state_percent": {"Se 4p": 29, "Hg 5d": 5, "the rest": 66}}, "ground_state": {"method": "r²SCAN+rVV10", "program": "our DFT code", "energy_above_hull_meV_per_atom": 0, "magnetic_order": "none"}, "notes_on_the_results": {"notes": ["The rest of the states lies in shells that aren't named, such as most elements' outer s, or in no orbital, as between the atoms. At the conduction-band bottom it is so large that the named shells are a poor description. Most metals' empty p shells aren't projected on, so their neighbours' counts and shares take in part of that weight."]}, "run_times": {"this_property": ["Our DFT code, r²SCAN+rVV10 single point with density of states (10 atoms, 4×4×4 k-mesh, 9×9×9 k-mesh for the density of states): 42 s on 16 vCPUs (Intel Xeon)."]}}